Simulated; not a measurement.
{"formula": "CdGaCl4", "space_group": "P-1", "property": "Bader charges", "method": {"name": "r²SCAN+rVV10, with Bader's analysis of the density", "program": "our DFT code", "known_error": "In our tests on over 100 crystals, our DFT code's and VASP's mean charges of an element differed by 0.01 e in the median, and by about 0.3 e at most, in perchlorates, where our DFT code's match a calculation with all the electrons."}, "notes": ["A Bader charge is not an oxidation state: in a salt it's usually smaller, and in an alloy it also counts how the atoms share the space.", "Our own script averages the atoms' charges, and gives any maximum of the density on a bond between two like atoms of a non-metal or metalloid to those atoms.", "The remaining notes are on the crystal's structure and ground state.", "The gap of a halide in r²SCAN+rVV10 is typically 25 to 35% too narrow, by our tests."], "values": {"mean_charges_e": {"Cd": 0.68, "Ga": 1.64, "Cl": -0.58}, "mean_basin_volumes_Å3": {"Cd": 24.3, "Ga": 10.7, "Cl": 31.3}}, "structure": {"cell": {"a": 6.43, "b": 6.43, "c": 9.253, "alpha": 82.93, "beta": 76.44, "gamma": 59.72}, "sites": [["Cd", "2i", 0.0532, 0.4922, 0.3556], ["Ga", "2i", 0.2508, 0.8343, 0.7398], ["Cl", "2i", 0.0924, 0.8383, 0.1732], ["Cl", "2i", 0.2042, 0.5233, 0.8292], ["Cl", "2i", 0.3342, 0.8337, 0.5009], ["Cl", "2i", 0.4545, 0.1827, 0.1681]], "relaxed_in": "r²SCAN+rVV10", "starting_structure": "a guess, made by putting other elements into another crystal's structure, and relaxing or resizing it with learned potentials"}, "ground_state": {"method": "r²SCAN+rVV10", "program": "our DFT code", "energy_above_hull_meV_per_atom": 52, "magnetic_order": "none"}, "run_times": {"this_property": ["Our DFT code, r²SCAN+rVV10 single point with Bader charges (12 atoms, 144 k-points): 17 s on 16 vCPUs (Intel Xeon)."]}}